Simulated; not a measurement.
{"material": "P4₂/n Hf₃Ge(100) on P4₂/nmc HfO₂(100)", "family": "metals on semiconductors and insulators", "design": {"substrate": "HfO2 P4_2/nmc", "film": "Hf3Ge", "fit": 1}, "method": "One abrupt interface between two stoichiometric slabs in vacuum, at 0 K, with the film strained to the substrate. Indices are on the axes of each space group's standard setting. Each crystal was relaxed beforehand in r²SCAN+rVV10 in VASP. The learned potential PET-MAD ranked its faces and endings, and with D3 chose the arrangement, and but for magnetic metals and some other magnets set the film's thinning and inner displacements and each slab's far face, which DFT holds as they are. r²SCAN+rVV10 in our DFT code (PAW, 480 eV, dipole correction) relaxed up to 6 Å on each side of the interface, and the same atoms of each slab alone, for up to three pairs of endings. The values are those of the pair with the highest work of separation less the cost of its two cuts, which is the potential's less what the bare slabs gain in DFT. Band edges are those of the unstrained bulk crystals in HSE06, plus any spin–orbit shift from r²SCAN in VASP, lined up by the atoms' potentials in each slab's middle, and followed to the interface along any field there.", "check_against_measurements": {"summary": "The barriers were compared with published measurements on 249 pairs, whatever face was measured and with a pair's two barriers related by its measured gap, and were 0.45 eV off for electrons and 0.53 for holes (root mean square), with the largest misses on wide gaps. Their differences between two substrates under one metal beat predicting none, though for electrons only narrowly without the gaps of over 5 eV, but those between two metals on one substrate didn't: they were 0.44 eV off against 0.38, though 70% of those measured at 0.2 eV or more had the right sign. The works were compared with those of 62 pairs, mostly from liquid drops on ceramics or glass and then raised by 28% (the median by which the solid metals' calculated surface energies exceed their liquids' measured surface tensions), and were 0.76 J/m² too high on average, most of all on nitrides, SiC and diamond, and their differences were worse than predicting none (1.04 against 0.54 J/m²). The dipole is unchecked. Where two metals' barriers were calculated to differ by 0.65 eV or more, the measured difference was typically a third of that, so a ranking of metals is the calculation's, and may not hold in real contacts. The 25 electron barriers that were calculated at 0.6 eV or less, with 1.5 eV or more for holes, were 0.5 eV too low on average. About a fifth of the library was added after this comparison: most of its magnets, ordered alloys and semimetals, every crystal of over 24 atoms, and those with Pr, Nd or a noble gas. Eleven electron barriers with those metals, seven of them Cr's, were then 0.77 eV off, or 0.43 without Cr on BN, which was 2.2 eV too low. Three more were stopped unfinished.", "properties": {"electron barrier": {"bar": "missed, with an error in a change of substrate of 0.63 eV, against a bar of 0.40 and 1.31 for predicting no change", "least_change_taken_as_resolved": "0.65 eV"}, "hole barrier": {"bar": "missed, with an error in a change of substrate of 0.80 eV, against a bar of 0.40 and 1.71 for predicting no change", "least_change_taken_as_resolved": "0.8 eV"}}, "failed": {"a barrier's change between two metals on one substrate": "an error of 0.44 eV, against a bar of 0.40 and 0.38 for predicting no change", "work of separation": "an error in a change of 1.04 J/m², against a bar of 0.45 and 0.54 for predicting no change"}}, "known_limit": "Against measurements of liquid metals on crystals with a gap, this method's works of separation did worse than predicting no change. They are those of ideal, clean faces, and can be many times the measured ones, above all on diamond, SiC and nitrides.", "warnings": ["Only those faces of Hf₃Ge that have small cells were tried, so it may have one of lower energy.", "Nothing tests how far the two crystals would react in time, or whether this interface could be grown. Other faces, endings or oxygen contents can give very different values."], "substrate": {"formula": "HfO2", "space_group": "P4_2/nmc", "lattice_lengths_A": [3.564, 3.564, 5.152], "face": "(100)", "cells_in_the_ending": 1, "outer_planes_before_relaxing": "HfO₂, HfO₂ at 1.8 Å", "on_the_relaxed_bare_face": "each element's outermost atom lies at a depth of 0.0 Å for O and 0.3 Å for Hf", "hse06_gap_eV": 6.3, "r2scan_rvv10_gap_without_spin_orbit_coupling_eV": 5.16, "spin_orbit_coupling_included": true, "bare_ionisation_energy_eV": 7.18, "bare_electron_affinity_eV": 0.88}, "film": {"formula": "Hf3Ge", "space_group": "P4_2/n", "lattice_lengths_A": [10.888, 10.888, 5.394], "face": "(100)", "cells_in_the_ending": 1, "outer_planes_before_relaxing": "Hf₂, Hf at 0.6 Å, HfGe at 1.2 Å, Hf at 1.5 Å", "on_the_relaxed_bare_face": "each element's outermost atom lies at a depth of 0.0 Å for Hf and 0.9 Å for Ge", "note": "The lattice lengths are the unstrained crystal's, and the bare levels the strained film's.", "bare_work_function_eV": 3.57}, "fit": "1 cell of Hf₃Ge(100) on 3 of HfO₂(100), with [001] along [001], in 55.1 Å² and 147 atoms; the film is strained by −1.8% and −4.5% in the plane and +2.5% along its normal", "values": {"electron_barrier_eV": 1.22, "hole_barrier_eV": 5.09, "work_of_separation_J_per_m2": 2.41, "shortest_distance_across_A": 2.18, "interface_dipole_eV": 1.47}, "standard_errors": {"electron_barrier_eV": 0.28, "hole_barrier_eV": 0.28, "interface_dipole_eV": 0.01, "shortest_distance_across_A": 0.07}, "definitions": {"electron_barrier_eV": "The substrate's conduction edge less the Fermi level.", "hole_barrier_eV": "The Fermi level less the substrate's valence edge.", "work_of_separation_J_per_m2": "The energy to part the interface into two relaxed slabs, with the film still strained.", "shortest_distance_across_A": "The shortest distance between an atom of the substrate and one of the film.", "interface_dipole_eV": "How far joining raises the film's levels against the substrate's, from where a common vacuum level puts them.", "standard_errors": "Rough allowances for tied endings, a field in a slab, charge in r²SCAN's bands or a semimetal's gap on the k-mesh. They aren't statistical, and leave out the method's own error."}, "search": ["the learned potential PET-MAD, with D3's dispersion, relaxed 48 placings of 3 pairs of endings, and has a work of separation of 2.61 J/m² for this one", "HfO₂ ends, before relaxing and in one cell of its face, in HfO₂, HfO₂ at 1.8 Å", "Hf₃Ge ends, before relaxing and in one cell of its face, in Hf₂, Hf at 0.6 Å, HfGe at 1.2 Å, Hf at 1.5 Å"], "other_endings": ["in the same DFT with Hf₃Ge ending in HfGe, HfGe at 0.8 Å, Hf₂ at 1.5 Å, Hf at 2.0 Å, which ranks 0.00 J/m² behind: electron barrier 1.78 eV, hole barrier 4.53 eV, dipole +1.45 eV and work of separation 2.41 J/m², with a bare work function of 4.11 eV for Hf₃Ge and Hf–O nearest across (its joined cell's furthest atom, of Ge, moved 1.25 Å; less sure, for a rearranged joined cell)", "in the same DFT with Hf₃Ge ending in HfGe, Hf₂ at 0.7 Å, Hf at 1.2 Å, HfGe at 1.8 Å, which ranks 0.45 J/m² behind: electron barrier 1.79 eV, hole barrier 4.52 eV, dipole +1.06 eV and work of separation 1.95 J/m², with a bare work function of 3.73 eV for Hf₃Ge and Hf–O nearest across (its joined cell's furthest atom, of O, moved 0.60 Å)", "another pair of endings ties with the first, in this ranking or in the potential's alone, so its values could have come first"], "bonding": "shortest distance across 2.18 Å (Hf–O, the film's atom first); contacts within 1.17 times their covalent radii and 0.7 Å of both atoms' shortest: Hf–O 16.3 per nm² at 2.18–2.68 Å, Hf–Hf 5.4 per nm² at 2.79–3.61 Å, Ge–Hf 1.8 per nm² at 2.88 Å", "structure": {"cell_A": [[0.0, 5.152, 0.0], [-10.693, 0.0, 0.0], [0.0, 0.0, 50.4]], "symbols": "Hf O O Hf O O Hf O O Hf O O Hf O O Hf O O Hf O O Hf O O Hf O O Hf O O Hf O O Hf O O Hf O O Hf O O Hf O O Hf O O Hf O O Hf O O Hf O O Hf O O Hf O O Hf O O Hf O O Hf O O Hf O O Hf O O Hf O O Hf O O Hf O O Hf O O Hf O O Hf O O Hf O O Ge Hf Hf Ge Hf Hf Hf Hf Ge Hf Hf Ge Hf Hf Hf Hf Ge Hf Hf Ge Hf Hf Hf Hf Ge Hf Hf Ge Hf Hf Hf Hf Ge Hf Hf Ge Hf Hf Hf Hf Ge Hf Hf Ge Hf Hf Hf Hf", "substrate_atoms": 99, "positions_from_the_learned_potential_A": [[-7.13, 2.05, 7.69], [-5.35, 0.91, 7.35], [-5.35, 3.34, 7.41], [-5.35, 4.68, 8.95], [-7.13, 0.69, 9.2], [-7.13, 3.31, 9.24], [-7.13, 2.52, 11.18], [-5.35, 1.57, 11.17], [-5.35, 4.14, 11.01], [-5.35, 0.0, 12.85], [-7.13, 1.04, 12.85], [-7.13, 3.61, 12.85], [-7.13, 2.58, 14.63], [-5.35, 1.54, 14.63], [-5.35, 4.11, 14.63], [-5.35, 0.0, 16.41], [-7.13, 1.04, 16.41], [-7.13, 3.61, 16.41], [-7.13, 2.58, 18.2], [-5.35, 1.54, 18.2], [-5.35, 4.11, 18.2], [-5.35, 0.0, 19.98], [-7.13, 1.04, 19.98], [-7.13, 3.61, 19.98], [-7.06, 2.53, 21.67], [-5.32, 1.42, 21.78], [-5.3, 3.99, 21.71], [-5.32, 5.05, 23.43], [-7.01, 1.14, 23.68], [-7.19, 3.81, 23.29], [-7.02, 2.75, 25.03], [-5.39, 1.68, 25.82], [-5.46, 4.2, 25.36], [-3.56, 2.05, 7.69], [-1.78, 0.91, 7.35], [-1.78, 3.34, 7.41], [-1.78, 4.68, 8.95], [-3.56, 0.69, 9.2], [-3.57, 3.31, 9.24], [-3.56, 2.52, 11.18], [-1.78, 1.57, 11.17], [-1.78, 4.14, 11.01], [-1.78, 0.0, 12.85], [-3.56, 1.04, 12.85], [-3.56, 3.61, 12.85], [-3.56, 2.58, 14.63], [-1.78, 1.54, 14.63], [-1.78, 4.11, 14.63], [-1.78, 0.0, 16.41], [-3.56, 1.04, 16.41], [-3.56, 3.61, 16.41], [-3.56, 2.58, 18.2], [-1.78, 1.54, 18.2], [-1.78, 4.11, 18.2], [-1.78, 0.0, 19.98], [-3.56, 1.04, 19.98], [-3.56, 3.61, 19.98], [-3.52, 2.54, 21.69], [-1.78, 1.47, 21.88], [-1.76, 4.04, 21.81], [-1.76, 5.08, 23.6], [-3.63, 1.01, 23.68], [-3.65, 3.59, 23.52], [-3.54, 2.44, 25.25], [-1.91, 1.18, 25.47], [-1.93, 3.83, 25.37], [-0.0, 2.05, 7.69], [-8.91, 0.91, 7.35], [-8.91, 3.34, 7.41], [-8.91, 4.68, 8.95], [-10.69, 0.69, 9.2], [-0.0, 3.31, 9.24], [-10.69, 2.52, 11.18], [-8.91, 1.57, 11.17], [-8.91, 4.14, 11.01], [-8.91, 0.0, 12.85], [0.0, 1.04, 12.85], [0.0, 3.61, 12.85], [0.0, 2.58, 14.63], [-8.91, 1.54, 14.63], [-8.91, 4.11, 14.63], [-8.91, 0.0, 16.41], [0.0, 1.04, 16.41], [0.0, 3.61, 16.41], [0.0, 2.58, 18.2], [-8.91, 1.54, 18.2], [-8.91, 4.11, 18.2], [-8.91, 0.0, 19.98], [0.0, 1.04, 19.98], [0.0, 3.61, 19.98], [-10.67, 2.65, 21.8], [-8.88, 1.59, 21.93], [-9.12, 4.22, 21.81], [-8.9, 0.09, 23.61], [-0.05, 1.09, 23.7], [-10.65, 3.72, 23.73], [-0.27, 2.45, 25.41], [-8.96, 2.05, 25.31], [-8.23, 4.52, 25.58], [-5.36, 4.42, 43.05], [-6.13, 1.85, 42.79], [-9.26, 1.85, 42.25], [-10.04, 4.47, 42.24], [-3.44, 3.21, 41.52], [-1.54, 0.56, 41.22], [-7.47, 4.3, 41.25], [-4.72, 0.54, 40.53], [-7.33, 1.68, 40.34], [-0.44, 3.08, 40.13], [-9.69, 0.5, 39.46], [-2.84, 1.97, 39.22], [-5.44, 3.11, 39.03], [-2.69, 4.51, 38.53], [-8.59, 2.97, 38.18], [-6.63, 0.45, 37.92], [-0.2, 4.23, 37.46], [-0.92, 1.69, 37.28], [-3.88, 1.68, 36.7], [-4.59, 4.22, 36.53], [-8.86, 0.41, 36.07], [-6.89, 2.96, 35.81], [-2.09, 4.52, 35.46], [-10.06, 3.08, 35.0], [-1.97, 1.97, 34.71], [-5.79, 0.49, 34.55], [-4.35, 3.1, 33.86], [-8.18, 1.63, 33.69], [-0.09, 0.52, 33.41], [-8.05, 4.23, 32.95], [-3.25, 0.64, 32.59], [-1.27, 3.18, 32.36], [-5.55, 4.53, 31.87], [-6.25, 1.91, 31.72], [-9.21, 1.89, 31.09], [-9.96, 4.49, 30.97], [-3.54, 3.18, 30.58], [-1.55, 0.67, 30.27], [-7.41, 4.2, 29.86], [-4.61, 0.52, 29.36], [-7.23, 1.57, 29.16], [-0.4, 3.02, 28.88], [-9.85, 0.43, 28.33], [-2.88, 2.28, 28.12], [-5.43, 3.04, 27.72], [-2.04, 4.91, 27.24], [-8.62, 2.99, 27.33], [-6.71, 0.25, 26.81]], "relaxed_positions_A": [[-7.13, 2.05, 7.69], [-5.35, 0.91, 7.35], [-5.35, 3.34, 7.41], [-5.35, 4.68, 8.95], [-7.13, 0.69, 9.2], [-7.13, 3.31, 9.24], [-7.13, 2.52, 11.18], [-5.35, 1.57, 11.17], [-5.35, 4.14, 11.01], [-5.35, 0.0, 12.85], [-7.13, 1.04, 12.85], [-7.13, 3.61, 12.85], [-7.13, 2.58, 14.63], [-5.35, 1.54, 14.63], [-5.35, 4.11, 14.63], [-5.35, 0.0, 16.41], [-7.13, 1.04, 16.41], [-7.13, 3.61, 16.41], [-7.13, 2.58, 18.2], [-5.35, 1.54, 18.2], [-5.35, 4.11, 18.2], [-5.35, 0.0, 19.98], [-7.13, 1.04, 19.98], [-7.13, 3.61, 19.98], [-7.05, 2.54, 21.71], [-5.31, 1.46, 21.72], [-5.29, 4.03, 21.69], [-5.32, 5.08, 23.43], [-6.98, 1.22, 23.6], [-7.2, 3.87, 23.25], [-7.03, 2.82, 25.02], [-5.39, 1.78, 25.79], [-5.53, 4.3, 25.3], [-3.56, 2.05, 7.69], [-1.78, 0.91, 7.35], [-1.78, 3.34, 7.41], [-1.78, 4.68, 8.95], [-3.56, 0.69, 9.2], [-3.57, 3.31, 9.24], [-3.56, 2.52, 11.18], [-1.78, 1.57, 11.17], [-1.78, 4.14, 11.01], [-1.78, 0.0, 12.85], [-3.56, 1.04, 12.85], [-3.56, 3.61, 12.85], [-3.56, 2.58, 14.63], [-1.78, 1.54, 14.63], [-1.78, 4.11, 14.63], [-1.78, 0.0, 16.41], [-3.56, 1.04, 16.41], [-3.56, 3.61, 16.41], [-3.56, 2.58, 18.2], [-1.78, 1.54, 18.2], [-1.78, 4.11, 18.2], [-1.78, 0.0, 19.98], [-3.56, 1.04, 19.98], [-3.56, 3.61, 19.98], [-3.51, 2.55, 21.74], [-1.76, 1.53, 21.8], [-1.78, 4.1, 21.81], [-1.73, 5.08, 23.63], [-3.6, 1.01, 23.61], [-3.68, 3.56, 23.54], [-3.49, 2.41, 25.29], [-1.87, 1.14, 25.43], [-1.93, 3.81, 25.35], [-0.0, 2.05, 7.69], [-8.91, 0.91, 7.35], [-8.91, 3.34, 7.41], [-8.91, 4.68, 8.95], [-10.69, 0.69, 9.2], [-0.0, 3.31, 9.24], [-10.69, 2.52, 11.18], [-8.91, 1.57, 11.17], [-8.91, 4.14, 11.01], [-8.91, 0.0, 12.85], [0.0, 1.04, 12.85], [0.0, 3.61, 12.85], [0.0, 2.58, 14.63], [-8.91, 1.54, 14.63], [-8.91, 4.11, 14.63], [-8.91, 0.0, 16.41], [0.0, 1.04, 16.41], [0.0, 3.61, 16.41], [0.0, 2.58, 18.2], [-8.91, 1.54, 18.2], [-8.91, 4.11, 18.2], [-8.91, 0.0, 19.98], [0.0, 1.04, 19.98], [0.0, 3.61, 19.98], [-10.65, 2.7, 21.88], [-8.87, 1.67, 21.88], [-9.16, 4.31, 21.81], [-8.89, 0.18, 23.7], [-0.07, 1.13, 23.62], [-10.65, 3.75, 23.76], [-0.28, 2.44, 25.47], [-8.96, 2.04, 25.17], [-8.24, 4.57, 25.55], [-5.3, 4.49, 43.03], [-6.07, 1.92, 42.76], [-9.21, 1.92, 42.23], [-9.98, 4.54, 42.21], [-3.38, 3.28, 41.5], [-1.49, 0.63, 41.19], [-7.41, 4.37, 41.22], [-4.67, 0.61, 40.51], [-7.27, 1.75, 40.32], [-0.38, 3.15, 40.1], [-9.64, 0.56, 39.44], [-2.78, 2.03, 39.19], [-5.39, 3.17, 39.01], [-2.64, 4.58, 38.51], [-8.53, 3.04, 38.16], [-6.57, 0.52, 37.89], [-0.14, 4.29, 37.43], [-0.86, 1.75, 37.26], [-3.82, 1.75, 36.68], [-4.54, 4.29, 36.51], [-8.81, 0.48, 36.05], [-6.84, 3.03, 35.79], [-2.04, 4.58, 35.44], [-10.0, 3.14, 34.97], [-1.91, 2.04, 34.69], [-5.73, 0.56, 34.53], [-4.3, 3.17, 33.83], [-8.12, 1.69, 33.67], [-0.03, 0.59, 33.39], [-8.0, 4.3, 32.92], [-3.19, 0.7, 32.57], [-1.2, 3.25, 32.33], [-5.5, 4.6, 31.83], [-6.2, 1.98, 31.7], [-9.14, 1.94, 31.06], [-9.87, 4.55, 30.92], [-3.47, 3.26, 30.5], [-1.49, 0.69, 30.24], [-7.36, 4.29, 29.83], [-4.56, 0.58, 29.33], [-7.19, 1.67, 29.13], [-0.36, 3.09, 28.9], [-9.77, 0.51, 28.27], [-2.79, 2.23, 28.08], [-5.33, 3.1, 27.69], [-2.11, 4.86, 27.25], [-8.62, 3.09, 27.3], [-6.64, 0.31, 26.86]], "largest_force_eV_per_A": 0.047}, "run_times": ["structure search with the learned potential PET-MAD and D3 (147 atoms): 381 s on 16 vCPUs (AMD EPYC).", "r²SCAN+rVV10 potentials and edges of a bulk crystal in our DFT code (6 atoms): 4 s on 16 vCPUs (AMD EPYC).", "HSE06 band edges of a bulk crystal in our DFT code (6 atoms): 7 s on 16 vCPUs (AMD EPYC).", "r²SCAN+rVV10 relaxation of a slab in our DFT code, 7 runs (48 to 147 atoms): 122 to 3,796 s each on 16 vCPUs (AMD EPYC, Intel Xeon).", "r²SCAN+rVV10 single point of a slab in our DFT code, 3 runs (147 atoms): 305 to 447 s each on 60 vCPUs (Intel Xeon).", "r²SCAN+rVV10 single point of a slab in our DFT code, 4 runs (48 to 99 atoms): 115 to 275 s each on 16 vCPUs (AMD EPYC, Intel Xeon)."]}